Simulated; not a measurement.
{"material": "I4₁/amd Sn(110) on P-4m2 Si₃Ge(210) [diamond structure (310)]", "family": "metals on semiconductors and insulators", "design": {"substrate": "Si3Ge", "film": "Sn", "fit": 1}, "method": "One abrupt interface between two stoichiometric slabs in vacuum, at 0 K, with the film strained to the substrate. Indices are on the axes of each space group's standard setting. Each crystal was relaxed beforehand in r²SCAN+rVV10 in VASP. The learned potential PET-MAD ranked its faces and endings, and with D3 chose the arrangement, and but for magnetic metals and some other magnets set the film's thinning and inner displacements and each slab's far face, which DFT holds as they are. r²SCAN+rVV10 in our DFT code (PAW, 480 eV, dipole correction) relaxed up to 6 Å on each side of the interface, and the same atoms of each slab alone, for up to three pairs of endings. The values are those of the pair with the highest work of separation less the cost of its two cuts, which is the potential's less what the bare slabs gain in DFT. Band edges are those of the unstrained bulk crystals in HSE06, plus any spin–orbit shift from r²SCAN in VASP, lined up by the atoms' potentials in each slab's middle, and followed to the interface along any field there.", "check_against_measurements": {"summary": "The barriers were compared with published measurements on 249 pairs, whatever face was measured and with a pair's two barriers related by its measured gap, and were 0.45 eV off for electrons and 0.53 for holes (root mean square), with the largest misses on wide gaps. Their differences between two substrates under one metal beat predicting none, though for electrons only narrowly without the gaps of over 5 eV, but those between two metals on one substrate didn't: they were 0.44 eV off against 0.38, though 70% of those measured at 0.2 eV or more had the right sign. The works were compared with those of 62 pairs, mostly from liquid drops on ceramics or glass and then raised by 28% (the median by which the solid metals' calculated surface energies exceed their liquids' measured surface tensions), and were 0.76 J/m² too high on average, most of all on nitrides, SiC and diamond, and their differences were worse than predicting none (1.04 against 0.54 J/m²). The dipole is unchecked. Where two metals' barriers were calculated to differ by 0.65 eV or more, the measured difference was typically a third of that, so a ranking of metals is the calculation's, and may not hold in real contacts. The 25 electron barriers that were calculated at 0.6 eV or less, with 1.5 eV or more for holes, were 0.5 eV too low on average. About a fifth of the library was added after this comparison: most of its magnets, ordered alloys and semimetals, every crystal of over 24 atoms, and those with Pr, Nd or a noble gas. Eleven electron barriers with those metals, seven of them Cr's, were then 0.77 eV off, or 0.43 without Cr on BN, which was 2.2 eV too low. Three more were stopped unfinished.", "properties": {"electron barrier": {"bar": "missed, with an error in a change of substrate of 0.63 eV, against a bar of 0.40 and 1.31 for predicting no change", "least_change_taken_as_resolved": "0.65 eV"}, "hole barrier": {"bar": "missed, with an error in a change of substrate of 0.80 eV, against a bar of 0.40 and 1.71 for predicting no change", "least_change_taken_as_resolved": "0.8 eV"}}, "failed": {"a barrier's change between two metals on one substrate": "an error of 0.44 eV, against a bar of 0.40 and 0.38 for predicting no change", "work of separation": "an error in a change of 1.04 J/m², against a bar of 0.45 and 0.54 for predicting no change"}}, "known_limit": "Against measurements of liquid metals on crystals with a gap, this method's works of separation did worse than predicting no change. They are those of ideal, clean faces, and can be many times the measured ones, above all on diamond, SiC and nitrides.", "warnings": ["Under this face, Si₃Ge's ordered cell has planes with unlike shares of Si and Ge, where a random alloy's are alike. So its bare levels and the values belong to this ordering and ending, and needn't be the alloy's.", "Si₃Ge is a small ordered cell, which stands for a crystal whose mixed atoms are usually disordered. Its gap and band edges may differ from a random one's by a few tenths of an eV.", "Nothing tests how far the two crystals would react in time, or whether this interface could be grown. Other faces, endings or oxygen contents can give very different values."], "caution": "Some of these results are doubtful; see the notes after them.", "substrate": {"formula": "Si3Ge", "space_group": "P-4m2", "lattice_lengths_A": [3.868, 3.868, 5.496], "face": "(210)", "cells_in_the_ending": 1, "outer_planes_before_relaxing": "Si, SiGe at 0.9 Å, Si₂ at 1.7 Å, SiGe at 2.6 Å (the cut goes through a plane of Si₂, and leaves it partly filled, with Si)", "on_the_relaxed_bare_face": "each element's outermost atom lies at a depth of 0.0 Å for Ge and 1.1 Å for Si", "hse06_gap_eV": 0.82, "r2scan_rvv10_gap_without_spin_orbit_coupling_eV": 0.47, "spin_orbit_coupling_included": true, "bare_ionisation_energy_eV": 5.08, "bare_electron_affinity_eV": 4.25}, "film": {"formula": "Sn", "space_group": "I4_1/amd", "lattice_lengths_A": [5.836, 5.836, 3.185], "face": "(110)", "cells_in_the_ending": 1, "outer_planes_before_relaxing": "Sn, Sn at 2.1 Å", "note": "The lattice lengths are the unstrained crystal's, and the bare levels the strained film's.", "bare_work_function_eV": 4.25}, "fit": "10 cells of Sn(110) on 3 of Si₃Ge(210), with [1-10] along [1-20], in 142.6 Å² and 234 atoms; the film is strained by +4.8% and +3.5% in the plane and −2.9% along its normal", "values": {"electron_barrier_eV": 0.52, "hole_barrier_eV": 0.31, "work_of_separation_J_per_m2": 1.58, "shortest_distance_across_A": 2.58, "interface_dipole_eV": -0.52}, "standard_errors": {}, "definitions": {"electron_barrier_eV": "The substrate's conduction edge less the Fermi level.", "hole_barrier_eV": "The Fermi level less the substrate's valence edge.", "work_of_separation_J_per_m2": "The energy to part the interface into two relaxed slabs, with the film still strained.", "shortest_distance_across_A": "The shortest distance between an atom of the substrate and one of the film.", "interface_dipole_eV": "How far joining raises the film's levels against the substrate's, from where a common vacuum level puts them."}, "search": ["the learned potential PET-MAD, with D3's dispersion, relaxed 32 placings, and has a work of separation of 1.56 J/m² for this one", "Si₃Ge ends, before relaxing and in one cell of its face, in Si, SiGe at 0.9 Å, Si₂ at 1.7 Å, SiGe at 2.6 Å (the cut goes through a plane of Si₂, and leaves it partly filled, with Si)", "Sn ends, before relaxing and in one cell of its face, in Sn, Sn at 2.1 Å", "Si₃Ge's indices are on its ordered cell's axes, and its (210) is the (310) face of its parent diamond structure", "the far face of Si₃Ge, away from the interface, is capped with hydrogen, which the count of atoms includes"], "other_endings": [], "bonding": "shortest distance across 2.58 Å (Sn–Si, the film's atom first); contacts within 1.17 times their covalent radii and 0.7 Å of both atoms' shortest: Sn–Si 9.1 per nm² at 2.58–2.67 Å, Sn–Ge 2.1 per nm² at 2.68–2.84 Å", "structure": {"cell_A": [[0.0, 8.649, 0.0], [-16.488, 0.0, 0.0], [0.0, 0.0, 48.0]], "symbols": "Si Ge Si Si Si Ge Si Si Si Ge Si Si Si Ge Si Si Si Ge Si Si Si Ge Si Si Si Ge Si Si Si Ge Si Si Si Ge Si Si Si Ge Si Si Si Ge Si Si Si Ge Si Si Si Ge Si Si H H H H H H Si Ge Si Si Si Ge Si Si Si Ge Si Si Si Ge Si Si Si Ge Si Si Si Ge Si Si Si Ge Si Si Si Ge Si Si Si Ge Si Si Si Ge Si Si Si Ge Si Si Si Ge Si Si Si Ge Si Si H H H H H H Si Ge Si Si Si Ge Si Si Si Ge Si Si Si Ge Si Si Si Ge Si Si Si Ge Si Si Si Ge Si Si Si Ge Si Si Si Ge Si Si Si Ge Si Si Si Ge Si Si Si Ge Si Si Si Ge Si Si H H H H H H Sn Sn Sn Sn Sn Sn Sn Sn Sn Sn Sn Sn Sn Sn Sn Sn Sn Sn Sn Sn Sn Sn Sn Sn Sn Sn Sn Sn Sn Sn Sn Sn Sn Sn Sn Sn Sn Sn Sn Sn Sn Sn Sn Sn Sn Sn Sn Sn Sn Sn Sn Sn Sn Sn Sn Sn Sn Sn Sn Sn", "substrate_atoms": 174, "positions_from_the_learned_potential_A": [[-8.0, 4.6, 7.67], [-10.89, 1.83, 8.52], [-9.6, 6.06, 8.56], [-8.3, 7.75, 9.49], [-6.9, 3.45, 9.4], [-10.99, 5.16, 10.28], [-9.6, 0.88, 10.28], [-8.24, 2.6, 11.14], [-6.89, 6.9, 11.16], [-11.0, 0.0, 12.0], [-9.58, 4.33, 12.01], [-8.24, 6.05, 12.88], [-6.91, 1.73, 12.87], [-10.99, 3.46, 13.74], [-9.59, 7.78, 13.74], [-8.24, 0.86, 14.6], [-6.9, 5.19, 14.6], [-10.99, 6.92, 15.47], [-9.59, 2.59, 15.47], [-8.24, 4.32, 16.33], [-6.9, 0.0, 16.33], [-10.99, 1.73, 17.2], [-9.59, 6.05, 17.2], [-8.24, 7.78, 18.06], [-6.9, 3.46, 18.06], [-10.99, 5.19, 18.93], [-9.59, 0.86, 18.93], [-8.24, 2.59, 19.79], [-6.9, 6.92, 19.79], [-10.99, 0.0, 20.66], [-9.59, 4.32, 20.66], [-8.24, 6.05, 21.52], [-6.9, 1.73, 21.52], [-10.99, 3.46, 22.39], [-9.59, 7.78, 22.39], [-8.24, 0.86, 23.25], [-6.9, 5.19, 23.25], [-10.99, 6.92, 24.12], [-9.59, 2.59, 24.12], [-8.26, 4.33, 24.97], [-6.91, 8.64, 24.98], [-11.0, 1.74, 25.87], [-9.6, 6.04, 25.87], [-8.25, 7.78, 26.72], [-6.9, 3.44, 26.66], [-10.94, 5.15, 27.66], [-9.56, 0.87, 27.59], [-8.12, 2.52, 28.43], [-6.83, 6.96, 28.4], [-11.05, 0.04, 29.27], [-9.44, 4.24, 29.34], [-6.79, 1.52, 30.14], [-6.97, 5.46, 7.03], [-8.51, 3.71, 6.6], [-11.56, 0.76, 7.68], [-9.94, 2.55, 7.57], [-10.45, 6.64, 7.48], [-7.45, 8.23, 8.37], [-2.5, 4.6, 7.67], [-5.39, 1.83, 8.52], [-4.1, 6.06, 8.56], [-2.81, 7.75, 9.49], [-1.4, 3.45, 9.4], [-5.5, 5.16, 10.28], [-4.1, 0.88, 10.28], [-2.75, 2.6, 11.14], [-1.4, 6.9, 11.16], [-5.51, 0.0, 12.0], [-4.08, 4.33, 12.01], [-2.74, 6.05, 12.88], [-1.41, 1.73, 12.87], [-5.5, 3.46, 13.74], [-4.09, 7.78, 13.74], [-2.75, 0.86, 14.6], [-1.4, 5.19, 14.6], [-5.5, 6.92, 15.47], [-4.09, 2.59, 15.47], [-2.75, 4.32, 16.33], [-1.4, 0.0, 16.33], [-5.5, 1.73, 17.2], [-4.09, 6.05, 17.2], [-2.75, 7.78, 18.06], [-1.4, 3.46, 18.06], [-5.5, 5.19, 18.93], [-4.09, 0.86, 18.93], [-2.75, 2.59, 19.79], [-1.4, 6.92, 19.79], [-5.5, 0.0, 20.66], [-4.09, 4.32, 20.66], [-2.75, 6.05, 21.52], [-1.4, 1.73, 21.52], [-5.5, 3.46, 22.39], [-4.09, 7.78, 22.39], [-2.75, 0.86, 23.25], [-1.4, 5.19, 23.25], [-5.5, 6.92, 24.12], [-4.09, 2.59, 24.12], [-2.78, 4.36, 24.92], [-1.39, 0.02, 24.97], [-5.49, 1.71, 25.85], [-4.09, 6.08, 25.86], [-2.74, 7.83, 26.69], [-1.41, 3.55, 26.61], [-5.54, 5.16, 27.55], [-4.05, 0.91, 27.59], [-2.75, 2.75, 28.31], [-1.48, 7.08, 28.52], [-5.25, 8.46, 29.35], [-4.12, 4.41, 29.3], [-0.98, 2.26, 29.73], [-1.47, 5.46, 7.03], [-3.02, 3.71, 6.6], [-6.07, 0.76, 7.68], [-4.45, 2.55, 7.57], [-4.95, 6.64, 7.48], [-1.96, 8.23, 8.37], [-13.49, 4.6, 7.67], [-16.38, 1.83, 8.52], [-15.1, 6.06, 8.56], [-13.8, 7.75, 9.49], [-12.4, 3.45, 9.4], [-0.0, 5.16, 10.28], [-15.09, 0.88, 10.28], [-13.74, 2.6, 11.14], [-12.39, 6.9, 11.16], [-0.01, 0.0, 12.0], [-15.08, 4.33, 12.01], [-13.74, 6.05, 12.88], [-12.4, 1.73, 12.87], [0.0, 3.46, 13.74], [-15.09, 7.78, 13.74], [-13.74, 0.86, 14.6], [-12.39, 5.19, 14.6], [0.0, 6.92, 15.47], [-15.09, 2.59, 15.47], [-13.74, 4.32, 16.33], [-12.39, 0.0, 16.33], [0.0, 1.73, 17.2], [-15.09, 6.05, 17.2], [-13.74, 7.78, 18.06], [-12.39, 3.46, 18.06], [0.0, 5.19, 18.93], [-15.09, 0.86, 18.93], [-13.74, 2.59, 19.79], [-12.39, 6.92, 19.79], [0.0, 0.0, 20.66], [-15.09, 4.32, 20.66], [-13.74, 6.05, 21.52], [-12.39, 1.73, 21.52], [0.0, 3.46, 22.39], [-15.09, 7.78, 22.39], [-13.74, 0.86, 23.25], [-12.39, 5.19, 23.25], [0.0, 6.92, 24.12], [-15.09, 2.59, 24.12], [-13.75, 4.33, 24.99], [-12.4, 8.64, 25.0], [-16.47, 1.74, 25.87], [-15.12, 6.03, 25.89], [-13.73, 7.7, 26.72], [-12.42, 3.48, 26.75], [-0.1, 5.27, 27.67], [-15.05, 0.78, 27.58], [-13.82, 2.58, 28.42], [-12.39, 6.89, 28.48], [-0.02, 0.1, 29.37], [-15.66, 3.77, 29.31], [-12.5, 1.73, 30.15], [-12.46, 5.46, 7.03], [-14.01, 3.71, 6.6], [-0.57, 0.76, 7.68], [-15.44, 2.55, 7.57], [-15.95, 6.64, 7.48], [-12.95, 8.23, 8.37], [-7.79, 0.81, 41.4], [-8.59, 2.99, 39.52], [-9.41, 0.82, 37.45], [-6.51, 3.32, 35.43], [-7.53, 0.68, 34.55], [-8.63, 1.28, 31.96], [-6.14, 5.14, 41.4], [-6.94, 7.31, 39.52], [-7.76, 5.15, 37.45], [-5.51, 7.18, 35.25], [-6.25, 5.28, 32.89], [-7.98, 6.02, 30.55], [-4.49, 0.81, 41.4], [-5.3, 2.99, 39.52], [-6.11, 0.82, 37.45], [-3.48, 3.01, 35.41], [-4.32, 0.97, 33.41], [-5.16, 3.12, 31.33], [-2.84, 5.14, 41.4], [-3.65, 7.31, 39.52], [-4.46, 5.15, 37.45], [-2.42, 7.28, 35.45], [-2.9, 5.41, 33.11], [-3.28, 6.65, 30.41], [-1.19, 0.81, 41.4], [-2.0, 2.99, 39.52], [-2.81, 0.82, 37.45], [-0.3, 2.96, 35.41], [-1.05, 0.62, 33.72], [-2.15, 2.74, 32.02], [-16.03, 5.14, 41.4], [-0.35, 7.31, 39.52], [-1.16, 5.15, 37.45], [-15.43, 7.15, 35.55], [-0.01, 5.35, 33.51], [-15.71, 7.87, 31.77], [-14.38, 0.81, 41.4], [-15.19, 2.99, 39.52], [-16.0, 0.82, 37.45], [-13.69, 2.91, 35.35], [-13.88, 1.35, 32.37], [-14.74, 4.09, 31.72], [-12.73, 5.14, 41.4], [-13.54, 7.31, 39.52], [-14.35, 5.15, 37.45], [-12.39, 7.08, 35.47], [-12.18, 4.83, 33.39], [-13.17, 6.51, 31.0], [-11.09, 0.81, 41.4], [-11.89, 2.99, 39.52], [-12.71, 0.82, 37.45], [-10.54, 2.75, 35.54], [-11.43, 0.55, 33.74], [-10.71, 3.24, 31.33], [-9.44, 5.14, 41.4], [-10.24, 7.31, 39.52], [-11.06, 5.15, 37.45], [-9.2, 6.99, 35.5], [-8.99, 4.53, 33.79], [-10.22, 7.53, 31.52]], "relaxed_positions_A": [[-8.0, 4.6, 7.67], [-10.89, 1.83, 8.52], [-9.6, 6.06, 8.56], [-8.3, 7.75, 9.49], [-6.9, 3.45, 9.4], [-10.99, 5.16, 10.28], [-9.6, 0.88, 10.28], [-8.24, 2.6, 11.14], [-6.89, 6.9, 11.16], [-11.0, 0.0, 12.0], [-9.58, 4.33, 12.01], [-8.24, 6.05, 12.88], [-6.91, 1.73, 12.87], [-10.99, 3.46, 13.74], [-9.59, 7.78, 13.74], [-8.24, 0.86, 14.6], [-6.9, 5.19, 14.6], [-10.99, 6.92, 15.47], [-9.59, 2.59, 15.47], [-8.24, 4.32, 16.33], [-6.9, 0.0, 16.33], [-10.99, 1.73, 17.2], [-9.59, 6.05, 17.2], [-8.24, 7.78, 18.06], [-6.9, 3.46, 18.06], [-10.99, 5.19, 18.93], [-9.59, 0.86, 18.93], [-8.24, 2.59, 19.79], [-6.9, 6.92, 19.79], [-10.99, 0.0, 20.66], [-9.59, 4.32, 20.66], [-8.24, 6.05, 21.52], [-6.9, 1.73, 21.52], [-10.99, 3.46, 22.39], [-9.59, 7.78, 22.39], [-8.24, 0.86, 23.25], [-6.9, 5.19, 23.25], [-10.99, 6.92, 24.12], [-9.59, 2.59, 24.12], [-8.26, 4.33, 24.97], [-6.89, 8.65, 24.98], [-11.0, 1.74, 25.87], [-9.59, 6.05, 25.87], [-8.24, 7.79, 26.71], [-6.89, 3.45, 26.65], [-10.92, 5.16, 27.66], [-9.56, 0.88, 27.58], [-8.12, 2.53, 28.42], [-6.8, 6.99, 28.38], [-11.02, 0.04, 29.27], [-9.41, 4.28, 29.35], [-6.81, 1.5, 30.12], [-6.97, 5.46, 7.03], [-8.51, 3.71, 6.6], [-11.56, 0.76, 7.68], [-9.94, 2.55, 7.57], [-10.45, 6.64, 7.48], [-7.45, 8.23, 8.37], [-2.5, 4.6, 7.67], [-5.39, 1.83, 8.52], [-4.1, 6.06, 8.56], [-2.81, 7.75, 9.49], [-1.4, 3.45, 9.4], [-5.5, 5.16, 10.28], [-4.1, 0.88, 10.28], [-2.75, 2.6, 11.14], [-1.4, 6.9, 11.16], [-5.51, 0.0, 12.0], [-4.08, 4.33, 12.01], [-2.74, 6.05, 12.88], [-1.41, 1.73, 12.87], [-5.5, 3.46, 13.74], [-4.09, 7.78, 13.74], [-2.75, 0.86, 14.6], [-1.4, 5.19, 14.6], [-5.5, 6.92, 15.47], [-4.09, 2.59, 15.47], [-2.75, 4.32, 16.33], [-1.4, 0.0, 16.33], [-5.5, 1.73, 17.2], [-4.09, 6.05, 17.2], [-2.75, 7.78, 18.06], [-1.4, 3.46, 18.06], [-5.5, 5.19, 18.93], [-4.09, 0.86, 18.93], [-2.75, 2.59, 19.79], [-1.4, 6.92, 19.79], [-5.5, 0.0, 20.66], [-4.09, 4.32, 20.66], [-2.75, 6.05, 21.52], [-1.4, 1.73, 21.52], [-5.5, 3.46, 22.39], [-4.09, 7.78, 22.39], [-2.75, 0.86, 23.25], [-1.4, 5.19, 23.25], [-5.5, 6.92, 24.12], [-4.09, 2.59, 24.12], [-2.78, 4.36, 24.93], [-1.38, 0.03, 24.97], [-5.48, 1.72, 25.85], [-4.09, 6.09, 25.86], [-2.73, 7.85, 26.7], [-1.39, 3.56, 26.62], [-5.54, 5.17, 27.54], [-4.03, 0.94, 27.59], [-2.73, 2.78, 28.34], [-1.47, 7.1, 28.52], [-5.22, 8.48, 29.34], [-4.12, 4.43, 29.3], [-0.94, 2.27, 29.76], [-1.47, 5.46, 7.03], [-3.02, 3.71, 6.6], [-6.07, 0.76, 7.68], [-4.45, 2.55, 7.57], [-4.95, 6.64, 7.48], [-1.96, 8.23, 8.37], [-13.49, 4.6, 7.67], [-16.38, 1.83, 8.52], [-15.1, 6.06, 8.56], [-13.8, 7.75, 9.49], [-12.4, 3.45, 9.4], [-0.0, 5.16, 10.28], [-15.09, 0.88, 10.28], [-13.74, 2.6, 11.14], [-12.39, 6.9, 11.16], [-0.01, 0.0, 12.0], [-15.08, 4.33, 12.01], [-13.74, 6.05, 12.88], [-12.4, 1.73, 12.87], [0.0, 3.46, 13.74], [-15.09, 7.78, 13.74], [-13.74, 0.86, 14.6], [-12.39, 5.19, 14.6], [0.0, 6.92, 15.47], [-15.09, 2.59, 15.47], [-13.74, 4.32, 16.33], [-12.39, 0.0, 16.33], [0.0, 1.73, 17.2], [-15.09, 6.05, 17.2], [-13.74, 7.78, 18.06], [-12.39, 3.46, 18.06], [0.0, 5.19, 18.93], [-15.09, 0.86, 18.93], [-13.74, 2.59, 19.79], [-12.39, 6.92, 19.79], [0.0, 0.0, 20.66], [-15.09, 4.32, 20.66], [-13.74, 6.05, 21.52], [-12.39, 1.73, 21.52], [0.0, 3.46, 22.39], [-15.09, 7.78, 22.39], [-13.74, 0.86, 23.25], [-12.39, 5.19, 23.25], [0.0, 6.92, 24.12], [-15.09, 2.59, 24.12], [-13.74, 4.33, 25.0], [-12.39, 8.65, 24.99], [-16.47, 1.75, 25.88], [-15.12, 6.04, 25.89], [-13.72, 7.71, 26.71], [-12.39, 3.49, 26.75], [-0.09, 5.29, 27.67], [-15.03, 0.79, 27.58], [-13.79, 2.59, 28.42], [-12.36, 6.9, 28.46], [0.01, 0.11, 29.36], [-15.64, 3.79, 29.3], [-12.48, 1.72, 30.15], [-12.46, 5.46, 7.03], [-14.01, 3.71, 6.6], [-0.57, 0.76, 7.68], [-15.44, 2.55, 7.57], [-15.95, 6.64, 7.48], [-12.95, 8.23, 8.37], [-7.93, 0.72, 41.46], [-8.74, 2.89, 39.58], [-9.55, 0.73, 37.51], [-6.63, 3.18, 35.49], [-7.49, 0.55, 34.41], [-8.7, 1.25, 31.9], [-6.28, 5.05, 41.46], [-7.09, 7.22, 39.58], [-7.9, 5.05, 37.51], [-5.51, 7.06, 35.31], [-6.28, 5.28, 32.9], [-7.94, 6.07, 30.54], [-4.63, 0.72, 41.46], [-5.44, 2.89, 39.58], [-6.25, 0.73, 37.51], [-3.57, 3.0, 35.46], [-4.45, 0.93, 33.48], [-5.18, 3.12, 31.3], [-2.98, 5.05, 41.46], [-3.79, 7.22, 39.58], [-4.6, 5.05, 37.51], [-2.45, 7.26, 35.48], [-2.92, 5.4, 33.13], [-3.29, 6.69, 30.4], [-1.33, 0.72, 41.46], [-2.14, 2.89, 39.58], [-2.96, 0.73, 37.51], [-0.41, 2.89, 35.44], [-1.15, 0.58, 33.68], [-2.24, 2.69, 32.01], [-16.17, 5.05, 41.46], [-0.49, 7.22, 39.58], [-1.31, 5.05, 37.51], [-15.4, 7.11, 35.59], [-0.01, 5.31, 33.56], [-15.74, 7.83, 31.78], [-14.53, 0.72, 41.46], [-15.33, 2.89, 39.58], [-16.15, 0.73, 37.51], [-13.75, 2.85, 35.43], [-13.91, 1.33, 32.31], [-14.73, 4.1, 31.72], [-12.88, 5.05, 41.46], [-13.68, 7.22, 39.58], [-14.5, 5.05, 37.51], [-12.42, 7.04, 35.48], [-12.27, 4.69, 33.52], [-13.16, 6.54, 30.98], [-11.23, 0.72, 41.46], [-12.03, 2.89, 39.58], [-12.85, 0.73, 37.51], [-10.6, 2.7, 35.57], [-11.5, 0.52, 33.77], [-10.71, 3.27, 31.34], [-9.58, 5.05, 41.46], [-10.38, 7.22, 39.58], [-11.2, 5.05, 37.51], [-9.18, 7.02, 35.53], [-8.99, 4.52, 33.84], [-10.27, 7.46, 31.54]], "largest_force_eV_per_A": 0.049}, "notes_on_the_results": {"warnings": ["Si₃Ge's bare levels, and so the dipole, are those of its partly filled plane, and may be far from a real surface's. So may the line-up, where the crystals hardly bond.", "The joined cell has rearranged, moving an atom of Sn in Sn by 1.7 Å, and another search could end elsewhere.", "The crystals have begun to react or mix, and the values include that. These atoms have lost at least half of their shortest bonds to their own crystal, and are bonded to the other: 1 Sn of Sn (from Sn to Si).", "Alone, the slab of Si₃Ge has rearranged, moving an atom of Ge by 2.8 Å. Its bare levels are that slab's, and the work is measured against it.", "Alone, the slab of Sn has rearranged, moving an atom of Sn by 3.5 Å. Its bare levels are that slab's, and the work is measured against it.", "In the joined cell, through much of the slab of Sn, some distances between neighbours have changed by about 0.4 Å beyond any strain, so it may no longer have the structure that is named."]}, "run_times": ["structure search with the learned potential PET-MAD and D3 (234 atoms): 499 s on 16 vCPUs (Intel Xeon).", "r²SCAN+rVV10 potentials and edges of a bulk crystal in our DFT code (4 atoms): 4 s on 16 vCPUs (AMD EPYC).", "HSE06 band edges of a bulk crystal in our DFT code (4 atoms): 7 s on 16 vCPUs (AMD EPYC).", "r²SCAN+rVV10 relaxation of a slab in our DFT code, 3 runs (60 to 234 atoms): 145 to 596 s each on 16 vCPUs (AMD EPYC, Intel Xeon).", "r²SCAN+rVV10 single point of a slab in our DFT code (234 atoms): 182 s on 60 vCPUs (AMD EPYC).", "r²SCAN+rVV10 single point of a slab in our DFT code, 2 runs (60 to 174 atoms): 106 to 159 s each on 16 vCPUs (AMD EPYC, Intel Xeon)."]}